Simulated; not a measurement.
{"material": "I-4 InPS₄(100) on P4₂/mnm TiO₂(100)", "family": "junctions of semiconductors and insulators", "design": {"substrate": "TiO2", "film": "InPS4", "fit": 1}, "method": "One abrupt interface between two stoichiometric slabs in vacuum, at 0 K, with the film strained to the substrate. Indices are on the axes of each space group's standard setting. Each crystal was relaxed beforehand in r²SCAN+rVV10 in VASP. The learned potential PET-MAD ranked its faces and endings, and with D3 chose the arrangement, and but for magnetic metals and some other magnets set the film's thinning and inner displacements and each slab's far face, which DFT holds as they are. r²SCAN+rVV10 in our DFT code (PAW, 480 eV, dipole correction) relaxed up to 6 Å on each side of the interface, and the same atoms of each slab alone, for up to three pairs of endings. The values are those of the pair with the highest work of separation less the cost of its two cuts, which is the potential's less what the bare slabs gain in DFT. Band edges are those of the unstrained bulk crystals in HSE06, plus any spin–orbit shift from r²SCAN in VASP, lined up by the atoms' potentials in each slab's middle, and followed to the interface along any field there.", "check_against_measurements": {"summary": "The valence offsets were compared with published measurements on 103 pairs, whatever face was measured, and the conduction offsets on 40, many of them derived from measured gaps. They were 0.91 and 0.93 eV off (root mean square). Half of the valence offsets were within 0.38 eV, but 19 missed by over 1 eV, and the worst by 3.9 eV. Sorted afterwards, those with a face that is said to be made neutral by a partly filled plane, or with a warning of a field, did no better than predicting no change, and those with a gap of over 6 eV were about 1.2 eV off. The work and the dipole are unchecked. About a fifth of the library was added after this comparison: most of its magnets, ordered alloys and semimetals, every crystal of over 24 atoms, and those with Pr, Nd or a noble gas.", "properties": {"valence offset": {"bar": "missed, with a mean error in a change of 0.92 eV, against a bar of 0.35 and 1.76 for predicting no change", "least_change_taken_as_resolved": "0.95 eV"}, "conduction offset": {"bar": "missed, with a mean error in a change of 0.70 eV, against a bar of 0.35 and 1.42 for predicting no change", "least_change_taken_as_resolved": "0.95 eV"}}}, "known_limit": "Our DFT code often warns that a k-mesh, which is shifted off Γ, lacks the crystal's symmetry. For 107 bulk crystals with that warning, the HSE06 gaps were within 0.1 eV of VASP's. Its effect on the slabs is untested.", "warnings": ["Nothing tests how far the two crystals would react in time, or whether this interface could be grown. Other faces, endings or oxygen contents can give very different values."], "caution": "Some of these results are doubtful; see the notes after them.", "substrate": {"formula": "TiO2", "space_group": "P4_2/mnm", "lattice_lengths_A": [4.587, 4.587, 2.957], "face": "(100)", "cells_in_the_ending": 1, "outer_planes_before_relaxing": "O, Ti at 0.9 Å, O at 1.8 Å, O at 2.3 Å", "on_the_relaxed_bare_face": "each element's outermost atom lies at a depth of 0.0 Å for O and 1.0 Å for Ti", "hse06_gap_eV": 3.37, "r2scan_rvv10_gap_without_spin_orbit_coupling_eV": 2.21, "spin_orbit_coupling_included": false, "bare_ionisation_energy_eV": 8.38, "bare_electron_affinity_eV": 5.0}, "film": {"formula": "InPS4", "space_group": "I-4", "lattice_lengths_A": [5.637, 5.637, 9.058], "face": "(100)", "cells_in_the_ending": 1, "outer_planes_before_relaxing": "S₂, InP at 1.3 Å, S₂ at 2.6 Å, S₂ at 2.9 Å (the cut goes through a plane of S₃, and leaves it partly filled, with S₂)", "on_the_relaxed_bare_face": "each element's outermost atom lies at a depth of 0.0 Å for S, 1.2 Å for P and 1.7 Å for In", "note": "The lattice lengths are the unstrained crystal's, and the bare levels the strained film's.", "hse06_gap_eV": 3.47, "r2scan_rvv10_gap_without_spin_orbit_coupling_eV": 2.81, "spin_orbit_coupling_included": true, "bare_ionisation_energy_eV": 7.09, "bare_electron_affinity_eV": 3.62}, "fit": "1 cell of InPS₄(100) on 4 of TiO₂(100), with [010] along [001], in 54.3 Å² and 138 atoms; the film is strained by +4.9% and +1.3% in the plane and −1.8% along its normal", "values": {"valence_offset_eV": 0.98, "conduction_offset_eV": 1.08, "work_of_separation_J_per_m2": 0.38, "shortest_distance_across_A": 2.14, "interface_dipole_eV": -0.31, "alignment": "staggered (type II), with the lower conduction edge in TiO₂ and the higher valence edge in InPS₄"}, "standard_errors": {}, "definitions": {"valence_offset_eV": "The film's valence edge less the substrate's.", "conduction_offset_eV": "The film's conduction edge less the substrate's.", "work_of_separation_J_per_m2": "The energy to part the interface into two relaxed slabs, with the film still strained.", "shortest_distance_across_A": "The shortest distance between an atom of the substrate and one of the film.", "interface_dipole_eV": "How far joining raises the film's levels against the substrate's, from where a common vacuum level puts them."}, "search": ["the learned potential PET-MAD, with D3's dispersion, relaxed 32 placings, and has a work of separation of 0.45 J/m² for this one", "TiO₂ ends, before relaxing and in one cell of its face, in O, Ti at 0.9 Å, O at 1.8 Å, O at 2.3 Å", "InPS₄ ends, before relaxing and in one cell of its face, in S₂, InP at 1.3 Å, S₂ at 2.6 Å, S₂ at 2.9 Å (the cut goes through a plane of S₃, and leaves it partly filled, with S₂)"], "other_endings": [], "bonding": "shortest distance across 2.14 Å (In–O, the film's atom first); contacts within 1.17 times their covalent radii and 0.7 Å of both atoms' shortest: In–O 1.8 per nm² at 2.14 Å, S–Ti 5.5 per nm² at 2.58–3.08 Å", "structure": {"cell_A": [[5.915, 0.0, 0.0], [0.0, 9.175, 0.0], [0.0, 0.0, 51.2]], "symbols": "O Ti O O Ti O O Ti O O Ti O O Ti O O Ti O O Ti O O Ti O O Ti O O Ti O O Ti O O Ti O O Ti O O Ti O O Ti O O Ti O O Ti O O Ti O O Ti O O Ti O O Ti O O Ti O O Ti O O Ti O O Ti O O Ti O O Ti O O Ti O O Ti O O Ti O O Ti O O Ti O S S In P S S S S In P S S S S In P S S S S In P S S S S In P S S S S In P S S S S In P S S", "substrate_atoms": 96, "positions_from_the_learned_potential_A": [[5.91, 1.71, 6.68], [1.48, 2.21, 7.65], [0.0, 3.41, 8.44], [1.48, 1.0, 9.02], [5.91, 9.14, 9.9], [1.48, 3.74, 10.79], [0.0, 1.45, 11.3], [1.48, 2.29, 12.21], [0.0, 3.19, 13.11], [1.48, 0.9, 13.6], [0.0, 0.0, 14.5], [1.48, 3.69, 15.4], [0.0, 1.4, 15.9], [1.48, 2.29, 16.8], [0.0, 3.19, 17.69], [1.48, 0.9, 18.19], [0.0, 0.0, 19.09], [1.48, 3.75, 19.97], [5.9, 1.46, 20.45], [1.48, 2.3, 21.31], [0.01, 3.3, 22.17], [1.41, 1.06, 22.74], [0.03, 9.15, 23.7], [1.44, 3.69, 24.5], [5.91, 6.3, 6.68], [1.48, 6.8, 7.65], [0.0, 8.0, 8.44], [1.48, 5.59, 9.02], [5.91, 4.55, 9.9], [1.48, 8.33, 10.79], [0.0, 6.04, 11.3], [1.48, 6.88, 12.21], [0.0, 7.78, 13.11], [1.48, 5.49, 13.6], [0.0, 4.59, 14.5], [1.48, 8.28, 15.4], [0.0, 5.98, 15.9], [1.48, 6.88, 16.8], [0.0, 7.78, 17.69], [1.48, 5.49, 18.19], [0.0, 4.59, 19.09], [1.48, 8.33, 20.03], [5.91, 6.03, 20.56], [1.49, 6.82, 21.46], [0.01, 7.85, 22.44], [1.53, 5.61, 22.86], [5.9, 4.42, 23.67], [1.56, 8.95, 24.74], [2.96, 1.71, 6.68], [4.43, 2.21, 7.65], [2.96, 3.41, 8.44], [4.44, 1.0, 9.02], [2.95, 9.14, 9.9], [4.44, 3.74, 10.79], [2.96, 1.45, 11.3], [4.44, 2.29, 12.21], [2.96, 3.19, 13.11], [4.44, 0.9, 13.6], [2.96, 0.0, 14.5], [4.44, 3.69, 15.4], [2.96, 1.4, 15.9], [4.44, 2.29, 16.8], [2.96, 3.19, 17.69], [4.44, 0.9, 18.19], [2.96, 0.0, 19.09], [4.43, 3.75, 19.98], [2.97, 1.44, 20.47], [4.45, 2.3, 21.36], [2.95, 3.25, 22.22], [4.49, 1.08, 22.83], [2.92, 0.11, 23.53], [4.46, 3.66, 24.47], [2.96, 6.3, 6.68], [4.43, 6.8, 7.65], [2.96, 8.0, 8.44], [4.44, 5.59, 9.02], [2.95, 4.55, 9.9], [4.44, 8.33, 10.79], [2.96, 6.04, 11.3], [4.44, 6.88, 12.21], [2.96, 7.78, 13.11], [4.44, 5.49, 13.6], [2.96, 4.59, 14.5], [4.44, 8.28, 15.4], [2.96, 5.98, 15.9], [4.44, 6.88, 16.8], [2.96, 7.78, 17.69], [4.44, 5.49, 18.19], [2.96, 4.59, 19.09], [4.44, 8.33, 20.04], [2.96, 6.04, 20.55], [4.44, 6.83, 21.46], [2.95, 7.88, 22.38], [4.4, 5.63, 22.89], [2.94, 4.4, 23.71], [4.33, 8.88, 24.81], [2.22, 7.22, 44.52], [5.42, 5.31, 44.24], [3.98, 7.12, 42.77], [1.01, 6.14, 43.27], [2.41, 4.86, 42.36], [0.28, 7.34, 41.75], [5.36, 2.41, 41.87], [2.96, 0.16, 41.66], [1.26, 3.48, 40.52], [4.23, 1.28, 40.56], [5.58, 0.29, 39.39], [3.11, 2.42, 39.24], [2.41, 7.01, 39.1], [5.86, 4.81, 38.87], [4.24, 8.12, 37.79], [1.28, 5.91, 37.78], [2.62, 4.8, 36.7], [0.15, 7.01, 36.47], [5.37, 2.42, 36.33], [2.9, 0.22, 36.1], [1.28, 3.53, 35.02], [4.24, 1.32, 35.02], [5.58, 0.22, 33.93], [3.11, 2.42, 33.7], [2.41, 7.01, 33.56], [5.86, 4.81, 33.33], [4.24, 8.12, 32.25], [1.28, 5.91, 32.25], [2.62, 4.8, 31.16], [0.13, 6.99, 30.94], [5.37, 2.3, 30.7], [2.86, 0.25, 30.62], [1.33, 3.44, 29.53], [4.17, 1.24, 29.39], [5.42, 0.09, 28.27], [3.05, 2.36, 28.1], [1.97, 7.61, 28.02], [0.12, 4.75, 27.84], [4.06, 7.83, 26.62], [1.35, 6.05, 26.86], [3.11, 5.41, 26.09], [0.08, 6.56, 25.36]], "relaxed_positions_A": [[5.91, 1.71, 6.68], [1.48, 2.21, 7.65], [0.0, 3.41, 8.44], [1.48, 1.0, 9.02], [5.91, 9.14, 9.9], [1.48, 3.74, 10.79], [0.0, 1.45, 11.3], [1.48, 2.29, 12.21], [0.0, 3.19, 13.11], [1.48, 0.9, 13.6], [0.0, 0.0, 14.5], [1.48, 3.69, 15.4], [0.0, 1.4, 15.9], [1.48, 2.29, 16.8], [0.0, 3.19, 17.69], [1.48, 0.9, 18.19], [0.0, 0.0, 19.09], [1.48, 3.73, 19.96], [5.9, 1.45, 20.44], [1.47, 2.3, 21.31], [0.01, 3.3, 22.15], [1.41, 1.04, 22.72], [0.03, 9.15, 23.7], [1.43, 3.67, 24.48], [5.91, 6.3, 6.68], [1.48, 6.8, 7.65], [0.0, 8.0, 8.44], [1.48, 5.59, 9.02], [5.91, 4.55, 9.9], [1.48, 8.33, 10.79], [0.0, 6.04, 11.3], [1.48, 6.88, 12.21], [0.0, 7.78, 13.11], [1.48, 5.49, 13.6], [0.0, 4.59, 14.5], [1.48, 8.28, 15.4], [0.0, 5.98, 15.9], [1.48, 6.88, 16.8], [0.0, 7.78, 17.69], [1.48, 5.49, 18.19], [0.0, 4.59, 19.09], [1.48, 8.32, 20.02], [5.91, 6.02, 20.56], [1.48, 6.82, 21.47], [0.01, 7.84, 22.42], [1.53, 5.59, 22.84], [5.89, 4.42, 23.67], [1.55, 8.97, 24.74], [2.96, 1.71, 6.68], [4.43, 2.21, 7.65], [2.96, 3.41, 8.44], [4.44, 1.0, 9.02], [2.95, 9.14, 9.9], [4.44, 3.74, 10.79], [2.96, 1.45, 11.3], [4.44, 2.29, 12.21], [2.96, 3.19, 13.11], [4.44, 0.9, 13.6], [2.96, 0.0, 14.5], [4.44, 3.69, 15.4], [2.96, 1.4, 15.9], [4.44, 2.29, 16.8], [2.96, 3.19, 17.69], [4.44, 0.9, 18.19], [2.96, 0.0, 19.09], [4.43, 3.74, 19.97], [2.97, 1.43, 20.46], [4.45, 2.3, 21.37], [2.94, 3.24, 22.21], [4.49, 1.07, 22.82], [2.93, 0.09, 23.55], [4.47, 3.62, 24.43], [2.96, 6.3, 6.68], [4.43, 6.8, 7.65], [2.96, 8.0, 8.44], [4.44, 5.59, 9.02], [2.95, 4.55, 9.9], [4.44, 8.33, 10.79], [2.96, 6.04, 11.3], [4.44, 6.88, 12.21], [2.96, 7.78, 13.11], [4.44, 5.49, 13.6], [2.96, 4.59, 14.5], [4.44, 8.28, 15.4], [2.96, 5.98, 15.9], [4.44, 6.88, 16.8], [2.96, 7.78, 17.69], [4.44, 5.49, 18.19], [2.96, 4.59, 19.09], [4.44, 8.31, 20.02], [2.96, 6.03, 20.54], [4.43, 6.82, 21.46], [2.95, 7.87, 22.37], [4.4, 5.62, 22.88], [2.93, 4.4, 23.71], [4.33, 8.86, 24.8], [2.23, 7.21, 44.5], [5.43, 5.29, 44.22], [3.99, 7.1, 42.75], [1.03, 6.13, 43.25], [2.42, 4.84, 42.34], [0.29, 7.33, 41.73], [5.38, 2.4, 41.85], [2.98, 0.14, 41.64], [1.28, 3.47, 40.5], [4.25, 1.27, 40.54], [5.6, 0.28, 39.37], [3.13, 2.41, 39.22], [2.43, 6.99, 39.08], [5.87, 4.79, 38.85], [4.25, 8.1, 37.77], [1.3, 5.89, 37.76], [2.64, 4.79, 36.68], [0.17, 7.0, 36.45], [5.39, 2.41, 36.31], [2.92, 0.2, 36.08], [1.3, 3.51, 35.0], [4.26, 1.31, 35.0], [5.6, 0.2, 33.91], [3.13, 2.41, 33.68], [2.43, 6.99, 33.54], [5.87, 4.79, 33.31], [4.25, 8.1, 32.23], [1.3, 5.89, 32.23], [2.64, 4.79, 31.14], [0.14, 6.97, 30.91], [5.36, 2.28, 30.7], [2.87, 0.22, 30.59], [1.33, 3.42, 29.53], [4.18, 1.23, 29.37], [5.44, 0.1, 28.23], [3.03, 2.33, 28.08], [2.0, 7.55, 28.06], [0.11, 4.72, 27.83], [4.08, 7.79, 26.64], [1.36, 6.02, 26.87], [3.13, 5.38, 26.09], [0.1, 6.55, 25.35]], "largest_force_eV_per_A": 0.041}, "notes_on_the_results": {"warnings": ["InPS₄'s bare levels, and so the dipole, are those of its partly filled plane, and may be far from a real surface's. So may the line-up, where the crystals hardly bond."]}, "run_times": ["structure search with the learned potential PET-MAD and D3 (138 atoms): 335 s on 16 vCPUs (AMD EPYC).", "r²SCAN+rVV10 potentials and edges of a bulk crystal in our DFT code, 2 runs (6 atoms): 4 to 9 s each on 16 vCPUs (AMD EPYC).", "HSE06 band edges of a bulk crystal in our DFT code, 2 runs (6 atoms): 6 to 31 s each on 16 vCPUs (AMD EPYC, Intel Xeon).", "r²SCAN+rVV10 relaxation of a slab in our DFT code, 3 runs (42 to 138 atoms): 34 to 257 s each on 16 vCPUs (AMD EPYC).", "r²SCAN+rVV10 single point of a slab in our DFT code, 3 runs (42 to 138 atoms): 11 to 67 s each on 16 vCPUs (AMD EPYC)."]}